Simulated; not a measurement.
{"series": "Pairs of F on a site of O with a defect on a site of O in rock-salt MgO, at the charge +2", "what_changes": "the partner", "about": "These values are gathered from the members' own records, and the series may have further members that aren't given here. A pair of members is compared in the methods that have both. The methods disagree on it if two put it in opposite orders, each by more than any stated margin, and it's otherwise too close to tell if one is within that margin. Signs are counted likewise. A percentage is null where the mean size is within the margin. Agreement between methods doesn't show that they're right.", "quantities": [{"quantity": "the relaxation volume with the Fermi level tied to the conduction band's edge, in Å³", "methods_and_checks": ["Plane-wave PAW DFT, from supercells' stresses, with each method on its own lattice. Against measurements, and as a share of their mean size, HSE06 missed the volumes of 12 dopants in Si, Ge, GaAs and diamond by 20% on average, the pressure shifts of 16 levels in Si, Ge, GaAs and InP by 19%, and the traceless dipoles of 6 defects in Si and diamond by 26%, with every clear sign right. Most of those levels' shifts are largely the band's own. No other host was checked, and so no oxide or nitride."], "members": [{"member": "F on a site of O", "note": "In the search this pair lay above its separated parts at every Fermi level, so it isn't bound, and would last only while they can't move.", "HSE06": 26.4, "DD-r²SCAN": 25.7, "r²SCAN": 25.4}, {"member": "N on a site of O", "note": "In the search this pair lay above its separated parts at every Fermi level, so it isn't bound, and would last only while they can't move.", "HSE06": 28.5, "DD-r²SCAN": 28.3, "r²SCAN": 27.2}], "agreement": {"margin": 0.7, "all methods": {"on_each_member's_sign": {"agree": 2, "disagree": 0}, "on_each_pair's_order": {"agree": 1, "disagree": 0}}, "DD-r²SCAN against HSE06": {"on_each_member's_sign": {"agree": 2, "disagree": 0}, "on_each_pair's_order": {"agree": 1, "disagree": 0}, "mean_difference": -0.45, "mean_absolute_difference_as_percent_of_the_mean_size": 1.6, "mean_absolute_difference_in_changes_between_members_as_percent_of_their_mean_size": 23.8}, "r²SCAN against HSE06": {"on_each_member's_sign": {"agree": 2, "disagree": 0}, "on_each_pair's_order": {"agree": 1, "disagree": 0}, "mean_difference": -1.15, "mean_absolute_difference_as_percent_of_the_mean_size": 4.2, "mean_absolute_difference_in_changes_between_members_as_percent_of_their_mean_size": 14.3}}}]}